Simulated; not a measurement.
{"property": "local vibrational modes of a defect", "host": "polar orthorhombic HfO₂", "formula": "HfO2", "defect": "La on a site of Hf paired with an interstitial H", "symbol": "La_Hf–H_i", "charge": "-2", "space_group_of_the_host": "Pca2_1", "series": ["Local modes of an interstitial H paired with another defect, in polar orthorhombic HfO₂", "Local modes of La_Hf–H_i in polar orthorhombic HfO₂, by charge", "Local modes of La_Hf–H_i(-2) across hosts"], "method": "Every value is calculated by DFT, and not measured, in the plane-wave PAW program VASP 6.6.1, and is in the meta-GGA r²SCAN unless it's under another method's name. The cell has 96 sites, on the lattice of r²SCAN in our DFT code, with one mean-value k-point, a cutoff of 500 eV and the PAW files H_GW, Hf_sv_GW, La_GW and O_GW_new. Its charge has a uniform background, and its forces no correction for that. Each run began with a rough one in PBEsol, from neutral atoms, whose mismatch in charge can set off a BRMIX warning there. The form and spin that it starts from were the lowest at this charge in HSE06, in a search of many sites, shapes and spins in our DFT code, on an earlier build, in which this charge is stable for some Fermi levels. That leaves out states whose carrier spreads into the host's bands. Such a search misses a lower form in about 4% of cases. r²SCAN relaxed that start, and moved the light atom (H#1) by ±0.02 Å along three axes. The other force constants began as the perfect supercell's in r²SCAN, with guessed springs for new bonds. Those that a local mode needs were then calculated, by further moves along it, until at least 95% of it lay along calculated moves. That analysis is by our own code. To compare methods, the screened hybrid HSE06 and the GGAs PBEsol and RPBE were each set to relax the defect in that cell, and to move it there along the highest of those modes, up to three (only the highest of a degenerate set), allowing for a small change in their shape. All keep that one lattice. Each method's own would change its values. There is no dispersion term, spin–orbit coupling, temperature or zero-point expansion of the lattice.", "lab_check": "For modes of H, r²SCAN passed a check against 43 measured lines, mostly stretches, in Si, Ge, III–V and II–VI compounds and oxides. Taking the anharmonic fundamental where one is given, it was 3.3% off on average and 12% at worst, and its changes between defects in one host were 15% off, with the right sign in all 61 that were over 3%. Ten of those stretches have only a harmonic value, which was 5% too high on average. With the same anharmonic shifts, HSE06 was about 4% off (mostly too high), PBEsol 6% (mostly too low) and RPBE 3%. Over both H and heavier atoms, 45 isotope shifts were 4.6% off. Most of the measured lines were read in abstracts, reviews and tables, and no mode in a gap of the host's bands was among them.", "known_error": "In 95 defects in oxides, nitrides and other crystals with wide gaps, a cell of about twice this size changed local modes by 0.5% on average and 2.6% at most, but for one that relaxed otherwise. A 2×2×2 k-mesh changed those of about 120 defects by 0.2% on average and 3% at most. Harder PAW files at 950 eV changed 115 defects' modes by 0.5% on average and 7% at most. Moving every atom changed three defects' by at most 0.2%. A mode near a band's edge can count as local in one cell and not in another, and one can be missed if it's weakly localised, above all in a gap, or if it lies mostly on a displaced neighbour. Under 1,000 cm⁻¹ HSE06's values, which come from its forces, are now and then rough. ", "definitions": "A local mode here lies outside the perfect crystal's phonon bands (over 1% above their top, or in a gap and 2.5% clear of them), and has at least 30% of its kinetic energy on the light atoms and their neighbours. The defect's other atoms may have modes of their own, which are given apart, and only where they were calculated and lie over 2% above the bands. The point group is that of the atoms within about 3 Å of the defect, to 0.05 Å. Modes that it makes degenerate are given as one, at their mean, since the cell's shape and its k-points can split them, and can lower the point group too. Wavenumbers are harmonic unless they're called anharmonic, and are for each element's commonest isotope. Whether a mode shows in infrared absorption or Raman scattering isn't calculated. A light atom's force constants and own wavenumbers are with every other atom held, along its three principal axes, and aren't lines of a spectrum. Its quartiles are those of the wavenumbers among which its kinetic energy along that axis is shared once all atoms move. Inside the host's bands these are rough, since they rest mostly on the perfect crystal's force constants, and are no sharp lines. A small v is a vacancy.", "structure_in_r²SCAN": {"shape": "One H lies between the sites, with 2 Hf at 2.02 to 2.11 Å, 4 O at 2.20 to 2.29 Å and 1 La at 2.32 Å. One La lies on a 7-fold site of Hf, with 8 O at 2.30 to 3.10 Å and 1 H at 2.32 Å. Those two atoms are 2.32 Å apart. Of the host's other atoms, these have drawn together: Hf–O from 3.25 to 2.26 Å.", "point_group": "C1", "atoms_Å": {"H#1": "0.000 0.000 0.000", "Hf#2": "-0.118 -0.297 1.990", "Hf#3": "2.042 -0.273 -0.461", "O#4": "1.025 -1.783 0.793", "O#5": "0.913 0.914 -1.830", "O#6": "1.647 0.754 1.361", "O#7": "-1.744 -1.265 0.770", "La#8": "-0.369 2.244 -0.456", "O#9": "-1.031 1.470 1.717"}, "largest_force_left_eV/Å": 0.006}, "electrons_in_r²SCAN": {"net_spin_μB": 0, "least_gap_within_one_spin_at_the_k_point_eV": 4.51, "energies_of_other_net_spins_above_it_unrelaxed_eV": {"2 μB": 4.67}}, "top_of_the_host's_phonon_bands_in_r²SCAN": "786 cm⁻¹, from the force constants of a perfect cell of 144 sites. Those lack the long-range field of the longest longitudinal optical waves, which may lie higher, or in a gap. Without that field a gap among the optical bands can also close, and a mode in it then isn't listed.", "local_modes": [{"r²SCAN_wavenumber_cm⁻¹": 1483, "degeneracy": 1, "lies": "89% above the host's phonon bands", "shares_of_its_kinetic_energy": {"H#1": 0.98}, "moves_for_a_longest_of_1": {"H#1": "0.01 -0.65 0.76"}, "changes_of_bonds_with_those_moves": {"H#1–Hf#2": -0.85, "H#1–O#4": -0.83, "H#1–O#5": 0.9, "H#1–O#6": -0.26, "H#1–O#7": -0.61, "H#1–La#8": 0.78, "H#1–O#9": -0.14}, "isotopes_in_r²SCAN": [{"change": "D in place of H at H#1", "wavenumber_cm⁻¹": 1061, "shift_cm⁻¹": -421.8, "ratio_of_H's_to_D's": 1.397}], "by_method_cm⁻¹": {"r²SCAN": 1483, "HSE06": 1473, "PBEsol": 1429, "RPBE": 1479}, "methods'_range_as_%_of_their_mean": 3.7}, {"r²SCAN_wavenumber_cm⁻¹": 1185, "degeneracy": 1, "lies": "51% above the host's phonon bands", "shares_of_its_kinetic_energy": {"H#1": 0.95, "O#6": 0.03}, "moves_for_a_longest_of_1": {"H#1": "-0.83 -0.44 -0.36"}, "changes_of_bonds_with_those_moves": {"H#1–Hf#2": 0.24, "H#1–Hf#3": 0.67, "H#1–O#4": 0.16, "H#1–O#5": 0.23, "H#1–O#6": 1.0, "H#1–O#7": -0.78, "H#1–La#8": 0.22, "H#1–O#9": 0.16}, "isotopes_in_r²SCAN": [{"change": "D in place of H at H#1", "wavenumber_cm⁻¹": 869, "shift_cm⁻¹": -315.8, "ratio_of_H's_to_D's": 1.363}, {"change": "¹⁸O in place of ¹⁶O at O#6", "wavenumber_cm⁻¹": 1183, "shift_cm⁻¹": -1.9}], "by_method_cm⁻¹": {"r²SCAN": 1185, "HSE06": 1202, "PBEsol": 1166, "RPBE": 1136}, "methods'_range_as_%_of_their_mean": 5.6}, {"r²SCAN_wavenumber_cm⁻¹": 1155, "degeneracy": 1, "lies": "47% above the host's phonon bands", "shares_of_its_kinetic_energy": {"H#1": 0.93, "O#4": 0.03}, "moves_for_a_longest_of_1": {"H#1": "0.56 -0.62 -0.54"}, "changes_of_bonds_with_those_moves": {"H#1–Hf#2": 0.48, "H#1–Hf#3": -0.74, "H#1–O#4": -0.61, "H#1–O#5": -0.44, "H#1–O#6": 0.13, "H#1–O#7": 0.28, "H#1–La#8": 0.59, "H#1–O#9": 1.0}, "isotopes_in_r²SCAN": [{"change": "D in place of H at H#1", "wavenumber_cm⁻¹": 856, "shift_cm⁻¹": -299.2, "ratio_of_H's_to_D's": 1.35}, {"change": "¹⁸O in place of ¹⁶O at O#4", "wavenumber_cm⁻¹": 1153, "shift_cm⁻¹": -1.9}], "by_method_cm⁻¹": {"r²SCAN": 1155, "HSE06": 1164, "PBEsol": 1114, "RPBE": 1199}, "methods'_range_as_%_of_their_mean": 7.4}], "light_atoms_in_r²SCAN": [{"atom": "H#1", "neighbours_Å": {"Hf#2": 2.016, "Hf#3": 2.111, "O#4": 2.205, "O#5": 2.24, "O#6": 2.266, "O#7": 2.288, "La#8": 2.32, "O#9": 2.484}, "principal_axes": [{"axis": "0.02 -0.64 0.76", "force_constant_eV/Å²": 8.01, "own_wavenumber_cm⁻¹": 1470, "quartiles_cm⁻¹": [1480, 1480, 1480]}, {"axis": "-0.80 -0.47 -0.38", "force_constant_eV/Å²": 4.98, "own_wavenumber_cm⁻¹": 1159, "quartiles_cm⁻¹": [1180, 1180, 1180]}, {"axis": "-0.60 0.60 0.52", "force_constant_eV/Å²": 4.67, "own_wavenumber_cm⁻¹": 1123, "quartiles_cm⁻¹": [1160, 1160, 1160]}], "harmonic_zero_point_energy_saved_by_D_meV": 67}], "bonds_by_method_Å": {"H#1–Hf#2": {"r²SCAN": 2.016, "HSE06": 2.023, "PBEsol": 2.029, "RPBE": 2.016}}, "host_crystal": {"primitive_cell_Å": ["0.0000 5.0301 0.0000", "0.0000 0.0000 5.0588", "5.2461 0.0000 0.0000"], "supercell_matrices": {"96 sites": [[0, 0, 2], [1, 2, 0], [-2, 0, 1]]}}, "run_times": ["r²SCAN relaxation, force constants and local modes, in VASP, in the small cell (97 atoms): 2,651 s on 16 vCPUs (AMD EPYC).", "another method's or cell's relaxation and displacements, in VASP, with no result as it passed its time limit: 43,204 s on 32 vCPUs (AMD EPYC).", "HSE06 relaxation and displacements, in VASP, in the small cell (97 atoms): 6,920 s on 60 vCPUs (Intel Xeon).", "PBEsol relaxation and displacements, in VASP, in the small cell (97 atoms): 1,860 s on 16 vCPUs (AMD EPYC).", "RPBE relaxation and displacements, in VASP, in the small cell (97 atoms): 1,683 s on 16 vCPUs (Intel Xeon).", "r²SCAN single point at another spin, in VASP, in the small cell (97 atoms): 311 s on 32 vCPUs (AMD EPYC)."]}